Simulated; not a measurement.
{"material": "Pm-3m YMg(100) on Im-3 IrP₃(100)", "family": "metals on semiconductors and insulators", "design": {"substrate": "IrP3", "film": "YMg", "fit": 1}, "method": "One abrupt interface between two stoichiometric slabs in vacuum, at 0 K, with the film strained to the substrate. Indices are on the axes of each space group's standard setting. Each crystal was relaxed beforehand in r²SCAN+rVV10 in VASP. The learned potential PET-MAD ranked its faces and endings, and with D3 chose the arrangement, and but for magnetic metals and some other magnets set the film's thinning and inner displacements and each slab's far face, which DFT holds as they are. r²SCAN+rVV10 in our DFT code (PAW, 480 eV, dipole correction) relaxed up to 6 Å on each side of the interface, and the same atoms of each slab alone, for up to three pairs of endings. The values are those of the pair with the highest work of separation less the cost of its two cuts, which is the potential's less what the bare slabs gain in DFT. Band edges are those of the unstrained bulk crystals in HSE06, plus any spin–orbit shift from r²SCAN in VASP, lined up by the atoms' potentials in each slab's middle, and followed to the interface along any field there.", "check_against_measurements": {"summary": "The barriers were compared with published measurements on 249 pairs, whatever face was measured and with a pair's two barriers related by its measured gap, and were 0.45 eV off for electrons and 0.53 for holes (root mean square), with the largest misses on wide gaps. Their differences between two substrates under one metal beat predicting none, though for electrons only narrowly without the gaps of over 5 eV, but those between two metals on one substrate didn't: they were 0.44 eV off against 0.38, though 70% of those measured at 0.2 eV or more had the right sign. The works were compared with those of 62 pairs, mostly from liquid drops on ceramics or glass and then raised by 28% (the median by which the solid metals' calculated surface energies exceed their liquids' measured surface tensions), and were 0.76 J/m² too high on average, most of all on nitrides, SiC and diamond, and their differences were worse than predicting none (1.04 against 0.54 J/m²). The dipole is unchecked. Where two metals' barriers were calculated to differ by 0.65 eV or more, the measured difference was typically a third of that, so a ranking of metals is the calculation's, and may not hold in real contacts. The 25 electron barriers that were calculated at 0.6 eV or less, with 1.5 eV or more for holes, were 0.5 eV too low on average. About a fifth of the library was added after this comparison: most of its magnets, ordered alloys and semimetals, every crystal of over 24 atoms, and those with Pr, Nd or a noble gas. Eleven electron barriers with those metals, seven of them Cr's, were then 0.77 eV off, or 0.43 without Cr on BN, which was 2.2 eV too low. Three more were stopped unfinished.", "properties": {"electron barrier": {"bar": "missed, with an error in a change of substrate of 0.63 eV, against a bar of 0.40 and 1.31 for predicting no change", "least_change_taken_as_resolved": "0.65 eV"}, "hole barrier": {"bar": "missed, with an error in a change of substrate of 0.80 eV, against a bar of 0.40 and 1.71 for predicting no change", "least_change_taken_as_resolved": "0.8 eV"}}, "failed": {"a barrier's change between two metals on one substrate": "an error of 0.44 eV, against a bar of 0.40 and 0.38 for predicting no change", "work of separation": "an error in a change of 1.04 J/m², against a bar of 0.45 and 0.54 for predicting no change"}}, "known_limit": "Against measurements of liquid metals on crystals with a gap, this method's works of separation did worse than predicting no change. They are those of ideal, clean faces, and can be many times the measured ones, above all on diamond, SiC and nitrides.", "warnings": ["Nothing tests how far the two crystals would react in time, or whether this interface could be grown. Other faces, endings or oxygen contents can give very different values."], "caution": "Some of these results are doubtful; see the notes after them.", "substrate": {"formula": "IrP3", "space_group": "Im-3", "lattice_lengths_A": [8.019, 8.019, 8.019], "face": "(100)", "cells_in_the_ending": 1, "outer_planes_before_relaxing": "P₂, P₄ at 1.1 Å, Ir₄ at 2.0 Å, P₄ at 2.9 Å (the cut goes through a plane of P₄, and leaves it partly filled, with P₂)", "on_the_relaxed_bare_face": "each element's outermost atom lies at a depth of 0.0 Å for P and 1.4 Å for Ir", "hse06_gap_eV": 0.7, "r2scan_rvv10_gap_without_spin_orbit_coupling_eV": 0.28, "spin_orbit_coupling_included": true, "bare_ionisation_energy_eV": 4.93, "bare_electron_affinity_eV": 4.23}, "film": {"formula": "YMg", "space_group": "Pm-3m", "lattice_lengths_A": [3.802, 3.802, 3.802], "face": "(100)", "cells_in_the_ending": 1, "outer_planes_before_relaxing": "Y, Mg at 1.9 Å", "on_the_relaxed_bare_face": "each element's outermost atom lies at a depth of 0.0 Å for Y and 1.8 Å for Mg", "note": "The lattice lengths are the unstrained crystal's, and the bare levels the strained film's.", "bare_work_function_eV": 3.03}, "fit": "9 cells of YMg(100) on 2 of IrP₃(100), with [001] along [01-1], in 128.6 Å² and 264 atoms; the film is strained by −0.6% and −0.6% in the plane and +0.8% along its normal", "values": {"electron_barrier_eV": 1.17, "hole_barrier_eV": -0.47, "work_of_separation_J_per_m2": 4.24, "shortest_distance_across_A": 2.55, "interface_dipole_eV": -2.37}, "standard_errors": {"electron_barrier_eV": 0.47, "hole_barrier_eV": 0.47, "interface_dipole_eV": 0.47}, "definitions": {"electron_barrier_eV": "The substrate's conduction edge less the Fermi level.", "hole_barrier_eV": "The Fermi level less the substrate's valence edge.", "work_of_separation_J_per_m2": "The energy to part the interface into two relaxed slabs, with the film still strained.", "shortest_distance_across_A": "The shortest distance between an atom of the substrate and one of the film.", "interface_dipole_eV": "How far joining raises the film's levels against the substrate's, from where a common vacuum level puts them.", "standard_errors": "Rough allowances for tied endings, a field in a slab, charge in r²SCAN's bands or a semimetal's gap on the k-mesh. They aren't statistical, and leave out the method's own error."}, "search": ["the learned potential PET-MAD, with D3's dispersion, relaxed 32 placings of 2 pairs of endings, and has a work of separation of 4.21 J/m² for this one", "IrP₃ ends, before relaxing and in one cell of its face, in P₂, P₄ at 1.1 Å, Ir₄ at 2.0 Å, P₄ at 2.9 Å (the cut goes through a plane of P₄, and leaves it partly filled, with P₂)", "YMg ends, before relaxing and in one cell of its face, in Y, Mg at 1.9 Å"], "other_endings": ["in the same DFT with YMg ending in Mg, Y at 1.9 Å, which ranks 1.58 J/m² behind: electron barrier 0.73 eV, hole barrier −0.03 eV, dipole −1.39 eV and work of separation 2.66 J/m², with a bare work function of 3.57 eV for YMg and Mg–P nearest across (its joined cell's furthest atom, of Mg, moved 2.02 Å; less sure, for a field in a slab, a negative barrier, states deep in a bare slab's gap, a rearranged joined cell and a rearranged bare slab)"], "bonding": "shortest distance across 2.55 Å (Mg–P, the film's atom first); contacts within 1.17 times their covalent radii and 0.7 Å of both atoms' shortest: Mg–P 3.1 per nm² at 2.55 Å, Y–P 34.2 per nm² at 2.64–3.06 Å, Y–Ir 9.3 per nm² at 2.82–3.12 Å", "structure": {"cell_A": [[8.019, 8.019, 0.0], [-8.019, 8.019, 0.0], [0.0, 0.0, 51.2]], "symbols": "P P P P P P Ir Ir Ir Ir P P P P P P P P P P P P Ir Ir Ir Ir P P P P P P P P P P P P Ir Ir Ir Ir P P P P P P P P P P P P Ir Ir Ir Ir P P P P P P P P P P P P Ir Ir Ir Ir P P P P P P P P P P P P Ir Ir Ir Ir P P P P P P P P P P P P Ir Ir Ir Ir P P P P P P P P P P P P Ir Ir Ir Ir P P P P P P P P P P P P Ir Ir Ir Ir P P P P P P P P P P P P Ir Ir Ir Ir P P P P P P P P P P P P Ir Ir Ir Ir P P P P P P P P P P P P Ir Ir Ir Ir P P P P P P Mg Y Mg Y Mg Y Mg Y Mg Y Mg Y Mg Y Mg Y Mg Y Mg Y Mg Y Mg Y Mg Y Mg Y Mg Y Mg Y Mg Y Mg Y Mg Y Mg Y Mg Y Mg Y Mg Y Mg Y Mg Y Mg Y Mg Y Mg Y Mg Y Mg Y Mg Y Mg Y Mg Y Mg Y Mg Y Mg Y", "substrate_atoms": 192, "positions_from_the_learned_potential_A": [[-0.01, 10.89, 6.68], [-0.0, 13.16, 6.67], [-5.09, 8.02, 7.34], [-2.94, 8.02, 7.34], [4.0, 5.03, 7.59], [-4.02, 11.01, 7.59], [1.95, 6.0, 8.11], [-1.96, 10.03, 8.11], [-1.96, 14.03, 8.11], [1.95, 2.02, 8.11], [-0.0, 6.93, 8.94], [-0.0, 1.09, 8.95], [1.13, 4.01, 8.98], [-1.14, 12.03, 8.98], [2.89, 6.84, 10.05], [-2.89, 9.2, 10.05], [5.13, 6.84, 10.06], [-5.14, 9.2, 10.05], [-1.17, 12.03, 11.2], [1.17, 4.01, 11.2], [0.0, 1.12, 11.27], [0.0, 6.91, 11.27], [-2.0, 10.02, 12.07], [2.0, 6.01, 12.07], [2.0, 2.0, 12.07], [6.01, 6.01, 12.07], [-4.01, 10.91, 12.91], [4.01, 5.12, 12.91], [-2.84, 8.02, 12.96], [-5.18, 8.02, 12.96], [-1.12, 10.86, 14.08], [1.12, 5.18, 14.08], [1.12, 2.84, 14.08], [-1.12, 13.2, 14.08], [-5.18, 8.02, 15.19], [-2.84, 8.02, 15.19], [4.01, 5.12, 15.25], [-4.01, 10.91, 15.25], [2.0, 6.01, 16.08], [-2.0, 10.02, 16.08], [6.01, 6.01, 16.08], [2.0, 2.0, 16.08], [-0.0, 6.9, 16.92], [0.0, 1.12, 16.92], [1.17, 4.01, 16.97], [-1.17, 12.03, 16.97], [2.89, 6.85, 18.09], [-2.89, 9.19, 18.09], [5.12, 6.85, 18.09], [-5.12, 9.19, 18.09], [-1.17, 12.03, 19.2], [1.17, 4.01, 19.2], [0.0, 1.12, 19.26], [-0.0, 6.9, 19.26], [-2.0, 10.02, 20.09], [2.0, 6.01, 20.09], [2.0, 2.0, 20.09], [6.01, 6.01, 20.09], [-4.01, 10.91, 20.93], [4.01, 5.12, 20.93], [-2.84, 8.02, 20.98], [-5.18, 8.02, 20.98], [-1.12, 10.86, 22.1], [1.12, 5.18, 22.1], [1.12, 2.84, 22.1], [-1.12, 13.2, 22.1], [-5.18, 8.02, 23.21], [-2.84, 8.02, 23.21], [4.01, 5.12, 23.27], [-4.01, 10.91, 23.27], [2.0, 6.01, 24.1], [-2.0, 10.02, 24.1], [6.01, 6.01, 24.1], [2.0, 2.0, 24.1], [-0.01, 6.9, 24.9], [-0.01, 1.12, 24.87], [1.16, 4.02, 25.02], [-1.16, 12.04, 25.02], [2.9, 6.86, 26.07], [-2.88, 9.15, 26.05], [5.11, 6.86, 26.07], [-5.14, 9.15, 26.05], [-1.11, 12.1, 27.26], [1.11, 4.08, 27.26], [-0.03, 1.16, 27.18], [0.0, 6.91, 27.24], [-1.99, 10.07, 27.97], [2.0, 6.07, 28.0], [2.0, 2.05, 27.97], [6.02, 6.07, 28.0], [-4.01, 11.28, 27.69], [4.01, 5.08, 28.88], [-2.92, 8.17, 28.94], [-5.1, 8.17, 28.94], [-0.96, 6.1, 30.5], [1.21, 3.06, 30.22], [-0.01, 2.87, 6.68], [-0.0, 5.14, 6.67], [2.93, 8.02, 7.34], [5.08, 8.02, 7.34], [-4.01, 5.03, 7.59], [4.0, 11.01, 7.59], [1.95, 14.02, 8.11], [-1.96, 2.01, 8.11], [-1.96, 6.01, 8.11], [1.95, 10.03, 8.11], [-0.0, 14.95, 8.94], [-0.0, 9.11, 8.95], [1.13, 12.03, 8.98], [-1.14, 4.01, 8.98], [-5.13, 6.84, 10.05], [5.13, 9.2, 10.05], [-2.89, 6.84, 10.06], [2.88, 9.2, 10.05], [-1.17, 4.01, 11.2], [1.17, 12.03, 11.2], [0.0, 9.13, 11.27], [0.0, 14.93, 11.27], [-2.0, 2.0, 12.07], [-6.01, 6.01, 12.07], [2.0, 10.02, 12.07], [-2.0, 6.01, 12.07], [4.01, 10.91, 12.91], [-4.01, 5.12, 12.91], [5.18, 8.02, 12.96], [2.84, 8.02, 12.96], [-1.12, 2.84, 14.08], [1.12, 13.2, 14.08], [1.12, 10.86, 14.08], [-1.12, 5.18, 14.08], [2.84, 8.02, 15.19], [5.18, 8.02, 15.19], [-4.01, 5.12, 15.25], [4.01, 10.91, 15.25], [-6.01, 6.01, 16.08], [-2.0, 2.0, 16.08], [-2.0, 6.01, 16.08], [2.0, 10.02, 16.08], [0.0, 14.92, 16.92], [-0.0, 9.13, 16.92], [1.17, 12.03, 16.97], [-1.17, 4.01, 16.97], [-5.12, 6.85, 18.09], [5.12, 9.19, 18.09], [-2.89, 6.85, 18.09], [2.89, 9.19, 18.09], [-1.17, 4.01, 19.2], [1.17, 12.03, 19.2], [-0.0, 9.13, 19.26], [0.0, 14.92, 19.26], [-2.0, 2.0, 20.09], [-6.01, 6.01, 20.09], [2.0, 10.02, 20.09], [-2.0, 6.01, 20.09], [4.01, 10.91, 20.93], [-4.01, 5.12, 20.93], [5.18, 8.02, 20.98], [2.84, 8.02, 20.98], [-1.12, 2.84, 22.1], [1.12, 13.2, 22.1], [1.12, 10.86, 22.1], [-1.12, 5.18, 22.1], [2.84, 8.02, 23.21], [5.18, 8.02, 23.21], [-4.01, 5.12, 23.27], [4.01, 10.91, 23.27], [-6.01, 6.01, 24.1], [-2.0, 2.0, 24.1], [-2.0, 6.01, 24.1], [2.0, 10.02, 24.1], [0.01, 14.92, 24.9], [0.01, 9.14, 24.87], [1.19, 12.03, 25.05], [-1.2, 4.01, 25.05], [-5.14, 6.81, 26.14], [5.12, 9.18, 26.09], [-2.89, 6.81, 26.14], [2.9, 9.18, 26.09], [-1.17, 4.02, 27.35], [1.17, 12.04, 27.35], [0.03, 9.18, 27.18], [0.0, 14.93, 27.23], [6.01, 9.95, 28.09], [-6.02, 6.08, 28.16], [2.01, 9.96, 28.09], [-2.0, 6.08, 28.16], [4.01, 10.87, 28.84], [-4.01, 4.98, 28.75], [5.27, 7.94, 29.05], [2.75, 7.94, 29.05], [0.96, 14.12, 30.5], [-1.2, 11.08, 30.22], [1.33, 8.68, 44.53], [-1.34, 8.68, 42.57], [1.33, 8.69, 40.65], [-1.34, 8.69, 38.76], [1.33, 8.69, 36.84], [-1.33, 8.67, 35.08], [1.28, 8.67, 33.01], [-0.18, 8.58, 29.9], [4.01, 11.36, 44.53], [1.33, 11.36, 42.57], [4.01, 11.36, 40.65], [1.33, 11.36, 38.76], [4.0, 11.36, 36.84], [1.31, 11.37, 34.87], [4.01, 11.61, 33.01], [1.58, 11.61, 30.52], [-1.34, 6.01, 44.53], [-4.01, 6.01, 42.57], [-1.34, 6.01, 40.65], [-4.02, 6.01, 38.76], [-1.34, 6.01, 36.84], [-4.02, 6.04, 34.98], [-1.36, 6.19, 32.97], [-4.02, 6.58, 30.89], [4.01, 6.01, 44.53], [1.33, 6.01, 42.57], [4.01, 6.01, 40.65], [1.33, 6.01, 38.76], [4.0, 6.01, 36.84], [1.33, 5.94, 34.88], [4.01, 6.13, 33.12], [1.76, 5.66, 30.85], [6.68, 8.68, 44.53], [4.01, 8.68, 42.57], [6.68, 8.69, 40.65], [4.0, 8.69, 38.76], [6.68, 8.69, 36.84], [4.0, 8.75, 34.95], [6.73, 8.66, 33.01], [4.01, 8.94, 31.17], [1.33, 3.34, 44.53], [-1.34, 3.34, 42.57], [1.33, 3.34, 40.65], [-1.34, 3.34, 38.76], [1.33, 3.34, 36.84], [-1.32, 3.35, 34.87], [1.35, 2.9, 32.78], [-1.59, 3.59, 30.52], [-1.34, 11.36, 44.53], [-4.01, 11.36, 42.57], [-1.34, 11.36, 40.65], [-4.02, 11.36, 38.76], [-1.34, 11.36, 36.84], [-4.02, 11.39, 34.85], [-1.35, 10.92, 32.78], [-4.01, 10.53, 30.4], [1.33, 14.03, 44.53], [-1.34, 14.03, 42.57], [1.33, 14.03, 40.65], [-1.34, 14.03, 38.76], [1.33, 14.03, 36.84], [-1.34, 13.96, 34.89], [1.35, 14.22, 32.97], [-1.76, 13.67, 30.85], [-4.01, 8.68, 44.53], [-6.69, 8.68, 42.57], [-4.01, 8.69, 40.65], [-6.69, 8.69, 38.76], [-4.02, 8.69, 36.84], [-6.7, 8.68, 35.08], [-4.02, 8.72, 33.24], [0.19, 0.56, 29.91]], "relaxed_positions_A": [[-0.01, 10.89, 6.68], [-0.0, 13.16, 6.67], [-5.09, 8.02, 7.34], [-2.94, 8.02, 7.34], [4.0, 5.03, 7.59], [-4.02, 11.01, 7.59], [1.95, 6.0, 8.11], [-1.96, 10.03, 8.11], [-1.96, 14.03, 8.11], [1.95, 2.02, 8.11], [-0.0, 6.93, 8.94], [-0.0, 1.09, 8.95], [1.13, 4.01, 8.98], [-1.14, 12.03, 8.98], [2.89, 6.84, 10.05], [-2.89, 9.2, 10.05], [5.13, 6.84, 10.06], [-5.14, 9.2, 10.05], [-1.17, 12.03, 11.2], [1.17, 4.01, 11.2], [0.0, 1.12, 11.27], [0.0, 6.91, 11.27], [-2.0, 10.02, 12.07], [2.0, 6.01, 12.07], [2.0, 2.0, 12.07], [6.01, 6.01, 12.07], [-4.01, 10.91, 12.91], [4.01, 5.12, 12.91], [-2.84, 8.02, 12.96], [-5.18, 8.02, 12.96], [-1.12, 10.86, 14.08], [1.12, 5.18, 14.08], [1.12, 2.84, 14.08], [-1.12, 13.2, 14.08], [-5.18, 8.02, 15.19], [-2.84, 8.02, 15.19], [4.01, 5.12, 15.25], [-4.01, 10.91, 15.25], [2.0, 6.01, 16.08], [-2.0, 10.02, 16.08], [6.01, 6.01, 16.08], [2.0, 2.0, 16.08], [0.0, 6.9, 16.92], [0.0, 1.12, 16.92], [1.17, 4.01, 16.97], [-1.17, 12.03, 16.97], [2.89, 6.85, 18.09], [-2.89, 9.19, 18.09], [5.12, 6.85, 18.09], [-5.12, 9.19, 18.09], [-1.17, 12.03, 19.2], [1.17, 4.01, 19.2], [0.0, 1.12, 19.26], [0.0, 6.9, 19.26], [-2.0, 10.02, 20.09], [2.0, 6.01, 20.09], [2.0, 2.0, 20.09], [6.01, 6.01, 20.09], [-4.01, 10.91, 20.93], [4.01, 5.12, 20.93], [-2.84, 8.02, 20.98], [-5.18, 8.02, 20.98], [-1.12, 10.86, 22.1], [1.12, 5.18, 22.1], [1.12, 2.84, 22.1], [-1.12, 13.2, 22.1], [-5.18, 8.02, 23.21], [-2.84, 8.02, 23.21], [4.01, 5.12, 23.27], [-4.01, 10.91, 23.27], [2.0, 6.01, 24.1], [-2.0, 10.02, 24.1], [6.01, 6.01, 24.1], [2.0, 2.0, 24.1], [-0.0, 6.9, 24.91], [0.0, 1.12, 24.91], [1.17, 4.01, 25.04], [-1.17, 12.03, 25.05], [2.89, 6.86, 26.13], [-2.89, 9.18, 26.08], [5.13, 6.85, 26.13], [-5.13, 9.18, 26.08], [-1.15, 12.07, 27.32], [1.15, 4.05, 27.32], [0.02, 1.12, 27.22], [-0.02, 6.9, 27.22], [-2.01, 10.01, 28.06], [1.91, 6.07, 28.1], [2.01, 1.99, 28.06], [6.1, 6.07, 28.1], [-4.01, 11.3, 27.83], [4.01, 5.09, 29.09], [-2.93, 8.02, 28.95], [-5.09, 8.02, 28.95], [-1.24, 5.34, 30.31], [1.24, 2.68, 30.31], [-0.01, 2.87, 6.68], [-0.0, 5.14, 6.67], [2.93, 8.02, 7.34], [5.08, 8.02, 7.34], [-4.01, 5.03, 7.59], [4.0, 11.01, 7.59], [1.95, 14.02, 8.11], [-1.96, 2.01, 8.11], [-1.96, 6.01, 8.11], [1.95, 10.03, 8.11], [-0.0, 14.95, 8.94], [-0.0, 9.11, 8.95], [1.13, 12.03, 8.98], [-1.14, 4.01, 8.98], [-5.13, 6.84, 10.05], [5.13, 9.2, 10.05], [-2.89, 6.84, 10.06], [2.88, 9.2, 10.05], [-1.17, 4.01, 11.2], [1.17, 12.03, 11.2], [0.0, 9.13, 11.27], [0.0, 14.93, 11.27], [-2.0, 2.0, 12.07], [-6.01, 6.01, 12.07], [2.0, 10.02, 12.07], [-2.0, 6.01, 12.07], [4.01, 10.91, 12.91], [-4.01, 5.12, 12.91], [5.18, 8.02, 12.96], [2.84, 8.02, 12.96], [-1.12, 2.84, 14.08], [1.12, 13.2, 14.08], [1.12, 10.86, 14.08], [-1.12, 5.18, 14.08], [2.84, 8.02, 15.19], [5.18, 8.02, 15.19], [-4.01, 5.12, 15.25], [4.01, 10.91, 15.25], [-6.01, 6.01, 16.08], [-2.0, 2.0, 16.08], [-2.0, 6.01, 16.08], [2.0, 10.02, 16.08], [0.0, 14.92, 16.92], [0.0, 9.13, 16.92], [1.17, 12.03, 16.97], [-1.17, 4.01, 16.97], [-5.12, 6.85, 18.09], [5.12, 9.19, 18.09], [-2.89, 6.85, 18.09], [2.89, 9.19, 18.09], [-1.17, 4.01, 19.2], [1.17, 12.03, 19.2], [0.0, 9.13, 19.26], [0.0, 14.92, 19.26], [-2.0, 2.0, 20.09], [-6.01, 6.01, 20.09], [2.0, 10.02, 20.09], [-2.0, 6.01, 20.09], [4.01, 10.91, 20.93], [-4.01, 5.12, 20.93], [5.18, 8.02, 20.98], [2.84, 8.02, 20.98], [-1.12, 2.84, 22.1], [1.12, 13.2, 22.1], [1.12, 10.86, 22.1], [-1.12, 5.18, 22.1], [2.84, 8.02, 23.21], [5.18, 8.02, 23.21], [-4.01, 5.12, 23.27], [4.01, 10.91, 23.27], [-6.01, 6.01, 24.1], [-2.0, 2.0, 24.1], [-2.0, 6.01, 24.1], [2.0, 10.02, 24.1], [0.0, 14.92, 24.91], [-0.0, 9.14, 24.91], [1.17, 12.03, 25.05], [-1.17, 4.01, 25.05], [-5.13, 6.86, 26.08], [5.13, 9.18, 26.14], [-2.89, 6.86, 26.08], [2.89, 9.18, 26.14], [-1.15, 3.97, 27.32], [1.15, 11.99, 27.32], [-0.02, 9.14, 27.22], [0.02, 14.92, 27.22], [6.1, 9.98, 28.1], [-6.01, 6.03, 28.06], [1.91, 9.98, 28.1], [-2.01, 6.03, 28.06], [4.01, 10.95, 29.09], [-4.01, 4.74, 27.82], [6.46, 8.02, 29.79], [1.56, 8.02, 29.79], [1.24, 13.36, 30.31], [-1.24, 10.7, 30.31], [1.34, 8.02, 44.42], [-1.34, 8.02, 42.46], [1.34, 8.02, 40.54], [-1.34, 8.02, 38.65], [1.34, 8.02, 36.73], [-1.26, 8.02, 34.82], [1.72, 8.02, 32.72], [-1.01, 8.02, 30.75], [4.01, 10.69, 44.42], [1.34, 10.69, 42.46], [4.01, 10.7, 40.54], [1.34, 10.7, 38.65], [4.01, 10.7, 36.73], [1.32, 10.67, 34.78], [4.01, 10.69, 32.96], [1.49, 10.73, 30.79], [-1.33, 5.35, 44.42], [-4.01, 5.35, 42.46], [-1.34, 5.35, 40.54], [-4.01, 5.35, 38.65], [-1.34, 5.35, 36.73], [-4.01, 5.35, 34.89], [-1.49, 5.4, 32.85], [-4.01, 5.68, 30.43], [4.01, 5.35, 44.42], [1.34, 5.35, 42.46], [4.01, 5.35, 40.54], [1.34, 5.35, 38.65], [4.01, 5.35, 36.73], [1.32, 5.38, 34.78], [4.01, 5.36, 32.96], [1.49, 5.31, 30.79], [6.69, 8.02, 44.42], [4.01, 8.02, 42.46], [6.68, 8.02, 40.54], [4.01, 8.02, 38.65], [6.68, 8.02, 36.73], [4.01, 8.02, 34.97], [6.3, 8.02, 32.72], [4.01, 8.02, 28.72], [1.34, 2.67, 44.42], [-1.34, 2.67, 42.46], [1.34, 2.68, 40.54], [-1.34, 2.68, 38.65], [1.34, 2.68, 36.73], [-1.32, 2.65, 34.78], [1.49, 2.62, 32.85], [-1.49, 2.71, 30.79], [-1.33, 10.69, 44.42], [-4.01, 10.69, 42.46], [-1.34, 10.7, 40.54], [-4.01, 10.7, 38.65], [-1.34, 10.7, 36.73], [-4.01, 10.7, 34.89], [-1.49, 10.64, 32.85], [-4.01, 10.36, 30.43], [1.34, 13.37, 44.42], [-1.34, 13.37, 42.46], [1.34, 13.37, 40.54], [-1.34, 13.37, 38.65], [1.34, 13.37, 36.73], [-1.32, 13.4, 34.78], [1.49, 13.42, 32.85], [-1.49, 13.33, 30.79], [-4.01, 8.02, 44.42], [-6.68, 8.02, 42.46], [-4.01, 8.02, 40.54], [-6.68, 8.02, 38.65], [-4.01, 8.02, 36.73], [-6.76, 8.02, 34.82], [-4.01, 8.02, 32.99], [1.01, 0.0, 30.75]], "largest_force_eV_per_A": 0.07}, "notes_on_the_results": {"warnings": ["Alone, the slab of IrP₃ has states deep in its gap, as a face that isn't fully reconstructed does. Its bare levels, the dipole and the work may therefore be far from a real surface's, and so may the line-up where the crystals hardly bond.", "The Fermi level has reached r²SCAN's own valence band, whose carriers hold it back, so the barriers are less sure. The edges are read just behind the relaxed atoms.", "A negative barrier's size isn't reliable, since the edges were corrected after the charge had settled, and the k-mesh misses the band's extremum. It means that there is little or no barrier, and that the other is about the gap.", "The joined cell has rearranged, moving an atom of P in IrP₃ by 2.4 Å and an atom of Y in YMg by 2.3 Å, and another search could end elsewhere.", "The crystals have begun to react or mix, and the values include that. These atoms have lost at least half of their shortest bonds to their own crystal, and are bonded to the other: 4 P of IrP₃ (from P to Mg) and 1 Y of YMg (from Mg to P).", "Alone, the slab of IrP₃ has rearranged, moving an atom of P by 1.3 Å. Its bare levels are that slab's, and the work is measured against it."]}, "run_times": ["structure search with the learned potential PET-MAD and D3 (264 atoms): 1,029 s on 16 vCPUs (AMD EPYC).", "r²SCAN+rVV10 potentials and edges of a bulk crystal in our DFT code (16 atoms): 5 s on 16 vCPUs (AMD EPYC).", "HSE06 band edges of a bulk crystal in our DFT code (16 atoms): 12 s on 16 vCPUs (AMD EPYC).", "r²SCAN+rVV10 relaxation of a slab in our DFT code, 6 runs (72 to 264 atoms): 97 to 3,648 s each on 16 vCPUs (AMD EPYC, Intel Xeon).", "r²SCAN+rVV10 single point of a slab in our DFT code, 3 runs (192 to 264 atoms): 302 to 1,053 s each on 60 vCPUs (AMD EPYC, Intel Xeon).", "r²SCAN+rVV10 single point of a slab in our DFT code, 2 runs (72 atoms): 111 to 132 s each on 16 vCPUs (AMD EPYC)."]}